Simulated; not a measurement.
{"formula": "Ti2PdAs2", "space_group": "P6_3/mmc", "property": "plasma frequency and Fermi velocity", "method": {"name": "r²SCAN", "program": "The DFT code and BoltzTraP2 26.3.1", "known_error": "In our tests on 28 metals, its plasma frequencies missed the measured ones by 13% in the median and were mostly too high, most of all in the magnets Fe and FeSn, at 1.7 and 2.6 times the measured."}, "notes": ["BoltzTraP2 interpolated the bands from 4488 irreducible k-points. The sums over the Fermi surface are at 300 K, without spin–orbit coupling. The plasma frequency is Drude's, unscreened. All electrons are taken to have one mean free path λ, which isn't calculated. Correlations that make electrons heavier are left out."], "structure": {"cell": {"a": 4.026, "c": 12.008}, "sites": [["Ti", "4f", "1/3", "2/3", 0.6045], ["Pd", "2b", 0, 0, 0.25], ["As", "2a", 0, 0, 0], ["As", "2c", "1/3", "2/3", 0.25]], "relaxed_in": "r²SCAN", "starting_structure": "a guess, made by putting other elements into a known structure and scaling its cell"}, "values": {"plasma_frequency_eV": 1.68, "rms_fermi_velocity_1e5_m_per_s": 2.36, "resistivity_times_mean_free_path_1e-16_ohm_m2": 49.3, "lowest_plasma_frequency_eV": 1.57, "highest_plasma_frequency_eV": 1.89, "resistivity_times_mean_free_path_along_best_axis_1e-16_ohm_m2": 39.7, "resistivity_times_mean_free_path_along_worst_axis_1e-16_ohm_m2": 56.1}, "ground_state": {"method": "r²SCAN", "program": "dft", "energy_above_hull_meV_per_atom": 203, "magnetic_order": "none"}, "notes_on_the_results": {"notes": ["The plasma frequency is 1.57 eV in the ab plane and 1.89 along c, with a root mean square of 1.68. On their own k-mesh, these sums have 0.33 states per eV and atom at the Fermi level.", "The resistivity times λ is 56.1 × 10⁻¹⁶ Ω m² in the ab plane and 39.7 along c, with a harmonic mean of 49.3."]}, "run_times": {"this_property": ["r²SCAN single point with band energies (10 atoms, 400 k-points, bands at 57 k-points): 10 s on 4 vCPUs (AMD EPYC).", "r²SCAN single point with band energies, 14 runs (10 atoms, 400 k-points): from 8 s (bands at 120 k-points) to 33 s (bands at 1,122 k-points) on 16 vCPUs (AMD EPYC), summing to 4.5 min.", "BoltzTraP2, band interpolation and Boltzmann transport, 5 runs (10 atoms, 11 bands): from 3 s (57 irreducible k-points) to 21 s (1,536 irreducible k-points) on 4 vCPUs (Intel Xeon), summing to 39 s.", "BoltzTraP2, band interpolation and Boltzmann transport (10 atoms, 11 bands, 4,488 irreducible k-points): 2.3 min on 32 vCPUs (AMD EPYC).", "Together these used 2.5 vCPU-hours."]}}